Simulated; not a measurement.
{"film": "amorphous InGaZnO₄ of low density (5.53 g/cm³)", "defect": "an added O₂ molecule", "series": "O₂ molecules in amorphous InGaZnO₄ of low density (5.53 g/cm³), from site to site", "method": "Plane-wave PAW DFT in our DFT code, at the one k-point (¼, ¼, ¼) and at the film's own fixed lattice. r²SCAN found the structures, with the middle of a smooth cutoff at 330 eV in the searches and then at 540 eV. HSE06, DD-PBE0 and HISS are single points at those structures, at 510 eV. DD-PBE0 has 1/ε∞ = 0.292 of exact exchange, by the film's calculated ε∞, and HISS is a double range-separated hybrid. An even number of electrons was relaxed without spin, and then tested for a lower magnetic state in r²SCAN, but not in the hybrids. \"HSE06, relaxed\" is no single point, but has each structure converged again in HSE06. At each charge DFT relaxed starting structures about the site. Where a first round of those gave a form of the wanted sort, with an even number of electrons, a learned potential proposed more. The lowest form of that sort was taken, which needn't be the lowest in the cell. Where hops were searched, it then settled, step by step, into any lower minimum that it reaches with its charge kept, either over less than 0.2 eV or, if that minimum is no hop away, by a way no higher than its lowest hop. The film wasn't annealed about it. The two added O stay bonded: as a molecule at 0, a superoxide at −1 and a peroxide at −2. Unlike other even forms, the molecule was relaxed with spin, as a triplet, and has to keep at least 1.4 of its spin of 2 on its own atoms. Two separate added O may lie lower, and so may the charge −4, as two oxide ions. The first starts lay within about 3.5 Å of the chosen O, and were followed wherever they relaxed to. No dispersion correction was added, which would lower a molecule's energy in the film. Its turning and rattling are treated as harmonic vibrations, which is crude in a wide void. A hop moves the defect by over 1.5 Å, or changes which anions are bonded to each other. It keeps its charge all the way, and in r²SCAN has a barrier back of at least 0.15 eV. Ways on which the charge leaves for a band weren't aimed at, and don't count. A hop may only cross the void that it's in, and leaving that can take several times as much, so the lowest doesn't show how mobile it is. It starts beside its cell's widest void, so the barriers to leaving that are probably higher than those between narrower places. Only the triplet's moves to other voids were aimed at, and at most sites only to those in which the molecule has at least 1.6 of its spin. That shuts out narrow voids, and any where it shares its spin with the film's O. A way counts if it keeps 1.4 at every minimum, though it may have less at a saddle. Splitting, or bonding to the film's O as a singlet, may be easier. A hop's barrier is r²SCAN's highest saddle over the start, with no zero-point energy or correction for images. Where it has several, those within 0.1 eV of that one were tested too, and some lower ones, as where its prefactor is large. Its rate adds the waiting time over any of them that lengthens the wait by a quarter or more in some method. An untested one may still be the slowest. A rate is along that one way, and counts no time in any minimum but the start. A hop's end may fall further. A single hop may be undone, so these aren't the activation energies of diffusion. Climbing-image nudged elastic bands (NEBs) ran towards the likeliest neighbouring minima. A saddle was sought at each hump, and any that converged was relaxed down both sides, until saddles, or NEBs with no hump, joined the two ends, or a few rounds had run. The lowest hops found are given, with each sort of end in turn. Rates are from harmonic transition-state theory with quantum modes and no thermal expansion, times Skodje and Truhlar's tunnelling factor for a parabolic barrier. A prefactor is one saddle's rate divided by exp(−barrier/kT), so it includes the zero-point energy, which the barrier leaves out. Every method's rate has r²SCAN's prefactor, in which any other mode within 15 cm⁻¹ of zero counts as 15. The modes are the whole cell's, at the lower cutoff. Structures and charges are r²SCAN's. A way that was still unjoined after a few rounds of NEBs was dropped, unless those put it under every joined hop, in which case more were run. In, Ga and Zn count as bonded to O, F or N within 2.65, 2.35 and 2.5 Å, and to Cl within 0.35 more. Two anions are bonded within 2.1 Å, or 2.3 with Cl. A metal's count of O leaves out an added O₂. Its bond to O is broken or made if it passes that length by 0.15 Å on both sides.", "film's_making": "The film is modelled by 8 cubic, periodic and stoichiometric cells of 168 atoms, with no surface and no hydrogen of their own. A learned potential cooled each from a melt, at 10 K/ps from 1,900 to 700 K, in a swollen box that it then released, which left it less dense, with wider voids. r²SCAN relaxed the cells to zero pressure, though a cube keeps a shear stress of about 1 GPa, and aged them: it put a vacancy (neutral, and +2) or a proton at each O, or a hydride beside each metal atom, relaxed, undid that and relaxed again, and kept any form that was over 0.04 eV lower with no O–O or metal–metal bond. A wider search can still find lower ones. A sputtered or ALD film isn't made so, and its structure may differ.", "known_errors": "At 14 sites of seven such defects in two compositions, r²SCAN's search was repeated with about twice the starts and paths. Two, of F and Cl in an O's place, found lower starts and hadn't ended. Of the others' 14 lowest barriers, eight stayed within 0.05 eV, and six fell, by 3 to 23%, so a lower hop is often missed. Converged again in cells four times as large, in r²SCAN at the lower cutoff, 13 barriers moved by 0.06 eV (root mean square; 4% of their mean), and one of them by about 20%. Another, which moves 26 atoms, didn't converge there. At the same structures, 94 r²SCAN barriers, none of them O₂'s, differed in VASP by 0.05 eV (root mean square; 4% of their mean), and the oxide ion's by 9%. Against the RPA at the same structures, 131 barriers of F, Cl, N₂ and the oxide ion differed by 8% in r²SCAN, 4% in HSE06, 5% in DD-PBE0 and 14% in HISS (root mean squares, over their mean of 1.3 eV). These defects' prefactors weren't tested, and nor was the harmonic approximation.", "lab_check": "We know of no measured barrier or rate that is surely this defect's, so these values are unchecked.", "cell": {"atoms": "In24 Ga24 Zn24 O96", "side_Å": 13.09, "film's_density_g/cm³": 5.53}, "site": "cell 5, site 94, an O that was chosen beside its cell's widest void", "charges": [{"charge": "0", "start": {"it_is": "a triplet O₂ molecule", "bonds": ["O–O at 1.209 Å"], "its_anions": [{"atom": "O", "its_metals_(and_how_many_O_each_has)": "none", "Bader_charge_e": -0.03, "spin": 0.93}, {"atom": "O", "its_metals_(and_how_many_O_each_has)": "none", "Bader_charge_e": -0.06, "spin": 0.91}]}, "other_charges'_lowest_forms,_with_electrons_at_the_conduction_edge": {"−1": {"away_Å": 2.1, "over_this_start,_with_that_move_but_no_barrier_eV": {"r²SCAN": -0.28, "HSE06": -0.47, "DD-PBE0": -0.94, "HISS": -0.91, "HSE06, relaxed": -0.51}}, "−2": {"away_Å": 5.0, "over_this_start,_with_that_move_but_no_barrier_eV": {"r²SCAN": -0.85, "HSE06": -1.12, "DD-PBE0": -2.01, "HISS": -1.83, "HSE06, relaxed": -1.17}}}, "search": "12 relaxations at neighbouring places, 9 NEBs and 12 saddles, some of which may be the same", "hops": [{"hop": "O₂ moves to another place", "its_move_Å": 3.18, "saddles_on_the_way": 1, "film's_change": {"furthest_move": "O by 3.94 Å", "move_over_0.5_Å": "2 O"}, "saddle": {"its_unstable_mode_moves_most": "O", "bonds": ["O–O at 1.222 Å"], "its_anions": [{"atom": "O", "its_metals_(and_how_many_O_each_has)": "none", "Bader_charge_e": -0.12, "spin": 0.85}, {"atom": "O", "its_metals_(and_how_many_O_each_has)": "none", "Bader_charge_e": -0.03, "spin": 0.95}], "atoms_within_3.5_Å_of_the_moving_O_xyz": "O 0.00 0.00 0.00; O 0.23 -0.83 -0.86; Ga -0.57 1.44 -2.01; O 1.07 2.04 -1.40; O -2.24 0.98 -1.14; Ga -0.29 -2.13 1.63; O -1.97 -1.71 0.85; O 1.18 -2.41 0.70; O 2.79 0.15 0.41; Zn -3.01 -0.03 0.35; O -0.63 -0.97 3.05; Ga 2.78 -1.72 0.31; O -0.32 0.11 -3.27; Ga 2.87 1.35 -1.01; Ga -1.14 2.31 2.22; O -2.51 1.11 2.07; O 0.71 2.49 2.27", "imaginary_wavenumber_cm⁻¹": 100}, "end": {"it_is": "a triplet O₂ molecule", "bonds": ["O–O at 1.219 Å"], "its_anions": [{"atom": "O", "its_metals_(and_how_many_O_each_has)": "none", "Bader_charge_e": -0.05, "spin": 0.91}, {"atom": "O", "its_metals_(and_how_many_O_each_has)": "none", "Bader_charge_e": -0.12, "spin": 0.84}]}, "end_over_the_start_eV": {"r²SCAN": 0.48, "HSE06": 0.56, "DD-PBE0": 0.57, "HISS": 0.59, "HSE06, relaxed": 0.55}, "barrier_eV": {"r²SCAN": 0.66, "HSE06": 0.68, "DD-PBE0": 0.68, "HISS": 0.69, "HSE06, relaxed": 0.68}, "barrier's_range_across_methods": {"eV": 0.03, "percent_of_their_mean": 5}, "zero-point_change_eV": 0.0, "rates": {"100 °C": {"prefactor_THz": 3.5, "log10_of_the_rate_per_second": {"r²SCAN": 3.7, "HSE06": 3.3, "DD-PBE0": 3.3, "HISS": 3.2, "HSE06, relaxed": 3.4}, "range_in_decades": 0.5}, "250 °C": {"prefactor_THz": 3.5, "log10_of_the_rate_per_second": {"r²SCAN": 6.2, "HSE06": 6.0, "DD-PBE0": 6.0, "HISS": 5.9, "HSE06, relaxed": 6.0}, "range_in_decades": 0.3}, "400 °C": {"prefactor_THz": 3.5, "log10_of_the_rate_per_second": {"r²SCAN": 7.6, "HSE06": 7.4, "DD-PBE0": 7.4, "HISS": 7.4, "HSE06, relaxed": 7.5}, "range_in_decades": 0.3}}}], "barriers_of_the_other_hops_that_were_found,_in_r²SCAN_at_the_lower_cutoff_eV": [1.65], "notes": ["In r²SCAN, HSE06, DD-PBE0, HISS and relaxed HSE06, another charge's lowest form lies under the top of every hop that was found, so it may sooner change its charge in a film that has free electrons. Doing so in place may take more."]}], "note_on_the_runs": "A run of rough relaxations has up to four, with the time of all and the steps of the longest.", "run_times": ["rough r²SCAN relaxations of a search, in our DFT code, 3 runs (170 atoms): 1,015 to 2,156 s each on 8 vCPUs (AMD EPYC, Intel Xeon).", "rough r²SCAN bands, with their saddles and descents, in our DFT code, 9 runs (170 atoms): 1,624 to 11,940 s each on 8 vCPUs (AMD EPYC, Intel Xeon).", "r²SCAN saddle search and single point, in our DFT code (170 atoms): 806 s on 16 vCPUs (AMD EPYC).", "single points in HSE06, DD-PBE0, HISS, with the search for lower states, in our DFT code, 2 runs (170 atoms): 257 to 288 s each on one H100.", "HSE06 saddle search and single point, in our DFT code (170 atoms): 100 s on one H100.", "r²SCAN relaxation and single point, in our DFT code (170 atoms): 295 s on 16 vCPUs (AMD EPYC).", "HSE06 relaxation and single point, in our DFT code (170 atoms): 89 s on one H100.", "the whole cell's rough r²SCAN force constants, by finite differences, in our DFT code, 2 runs (170 atoms): 330 to 338 s each on one H100."]}